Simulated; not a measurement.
{"property": "cleavage with guests", "host": "Ir", "host_structure": "fcc", "plane": "(1 1 1)", "guest": "Sn on Ir sites", "coverage": "3.91 per nm², which is 1 in 4 of the plane's own cells", "series": ["The cleavage of fcc Ir on (1 1 1), with guests on Ir sites, 1 in 4 cells", "The cleavage of fcc Ir on (1 1 1), with Sn on Ir sites"], "definition": "The guests lie in an ordered sheet at the cut. The work of separation is the energy to part the crystal at a cut, per unit area, and so is the sum of the two new faces' energies. The rigid one moves the two sides apart with no atom relaxed, and the traction is its slope with the opening. The relaxed work's change for each guest is the guest's energy on the new face less that in the crystal, which is the segregation energy in Rice and Wang's theory of embrittlement. A negative one weakens the crystal. The number of guests is fixed, as in a fast fracture, and every cell is neutral. The relaxed work takes them from their lowest form in the crystal to their lowest on a face, and the rigid one parts the crystal as it has relaxed around them. The rigid values are those of one cut. The cut one layer further along, or one that leaves the guests on the other half, can be weaker. Other defects of the same atoms in the crystal, such as an interstitial guest beside a vacancy, weren't searched, and may be lower. The z axis is the plane's normal, so a slab's upper face is (1 1 1).", "method": "r²SCAN in VASP 6.6.1 (a patched build), on 28 sites that are 15.5 Å thick, in a cell of 5.44 × 5.44 Å at 60°, with about 12.5 Å of vacuum once they're apart. The learned potential PET-MAD ranked the plane's cuts, of which r²SCAN's lowest was taken, and searched the clean faces for a reconstruction in this cell. It then relaxed the guest from the faces' outermost Ir sites, and from each sort of Ir site in the crystal, in 22 relaxations. r²SCAN relaxed the lowest forms, and every value and structure here is DFT's. In the crystal the plane's lattice and the cell's lean were held, and its height relaxed on the coarser mesh, so the traction at no opening isn't quite zero. The guest was given no moment of its own in its relaxations. In the guest's relaxations, the host's own atoms were given moments only on a face whose clean form has some. Proposed forms in which a layer peels off, or a whole dense plane of a clean face slides onto other sites, were left out, since in a metastable crystal they begin another phase. The slab's middle, with 4 of its atoms, was held as in the crystal. The rest was relaxed on 25 k-points, and the energy is on 75 k-points, with Methfessel–Paxton smearing of 0.16 eV and, where its faces differ, a dipole correction. A relaxation had that only if the slab has a gap and its two vacuum levels differ by over 1 eV. The closed cell has the same points in the plane, and its cut was opened by lengthening its third vector, with fewer points along that as it opens, which can move the curve's tail by up to 3% of the work. All values are from plane waves to 600 eV and the PAW datasets Ir_sv_GW and Sn_d_GW. Stresses were corrected for the basis's Pulay stress. Moments, parallel on each face, were tried on any d elements among the atoms that lose bonds. A magnetic state is given if it's over 4 meV lower, so where moments are just setting in, a traction can be too high by a few per cent of the peak. PBEsol, RPBE and r²SCAN+rVV10 repeated the key energies, and the traction at r²SCAN's peak, as single points on its structures, strained to their own lattices, but for r²SCAN+rVV10, which is on r²SCAN's. The other functionals had the starting moments of r²SCAN's magnetic states, and tried no others. Bader's charges are from critic2. Neighbours are listed out to 3.32 Å, or to 1.22 times the nearest one's distance if that is more, and gaps are those on the k-mesh. There is no spin–orbit coupling, zero-point motion or temperature.", "known_errors": "On the cases calculated so far, the main method missed its check against published measurements, most of them taken from abstracts or at second hand: against solutes' measured enthalpies of segregation to elements' surfaces, the sign was right in 63 of 69. The size was off by 85% (0.33 eV) at the median of 30, and typically 1.7 times the measured one, and the order was right in 87% of the pairs whose measurements differ by over 30%. In a few tests, a finer k-mesh, a thicker slab or single points in a second code, our DFT code, moved a guest's change in the relaxed work by about 0.01 eV, or under 1% of its cell's work. A harder search of 9 random cases moved none by over 0.01 eV. Those forms are included, but a face, or a guest on a site, may have a lower one too. The changes in the rigid work and the traction depend far more on the guest's form, and on how it lies to the cut: with N in AlN, two equally low forms give the first as 0.0 and −1.0 eV. ", "change_in_the_relaxed_work_eV_per_guest": {"r2SCAN": -1.77, "PBEsol": -1.82, "RPBE": -1.69, "r2SCAN+rVV10": -1.81}, "agreement_on_that_change": "The methods agree on the sign. They span 0.13 eV, or 7% of their mean size.", "change_in_the_relaxed_work_percent": {"r2SCAN": -22.0, "PBEsol": -21.5, "RPBE": -24.9, "r2SCAN+rVV10": -19.3}, "change_in_the_rigid_work_eV_per_guest": {"r2SCAN": -1.23, "PBEsol": -1.27, "RPBE": -1.15, "r2SCAN+rVV10": -1.28}, "change_in_the_peak_traction_percent": {"r2SCAN": -16.0, "PBEsol": -16.3, "RPBE": -17.3, "r2SCAN+rVV10": -15.3}, "agreement_on_the_traction's_change": "The methods agree on the sign. They span 2 percentage points, or 12% of their mean size.", "relaxed_work_of_separation_J_per_m2": {"with_guests": {"r2SCAN": 3.93, "PBEsol": 4.18, "RPBE": 3.12, "r2SCAN+rVV10": 4.76}, "clean": {"r2SCAN": 5.04, "PBEsol": 5.33, "RPBE": 4.15, "r2SCAN+rVV10": 5.9}}, "peak_traction_GPa": {"with_guests": {"r2SCAN": 35.7, "PBEsol": 37.5, "RPBE": 30.8, "r2SCAN+rVV10": 38.2}, "clean": {"r2SCAN": 42.5, "PBEsol": 44.7, "RPBE": 37.3, "r2SCAN+rVV10": 45.1}}, "cut": {"bonds_broken_in_the_cell": "12 Ir–Ir of 2.72 Å", "outermost_atoms": "4 Ir on both faces", "gap_between_its_atomic_planes_ang": 2.22}, "perfect_crystal_r2SCAN": {"space_group": "Fm-3m (225)", "conventional_cell_to_which_the_indices_refer": {"a_ang": 3.843}, "atoms": [{"element": "Ir", "neighbours_ang": "12 Ir at 2.718", "bader_charge_e": 0.0}]}, "guest_in_the_crystal_r2SCAN": {"distance_from_the_cut's_middle_ang": 1.14, "neighbours_ang": "6 Ir at 2.718, 6 Ir at 2.781", "bader_charge_e": 1.28, "expansion_along_the_normal_on_the_coarser_mesh_ang": 0.11, "that_on_the_finer_mesh_estimated_from_its_remaining_stress_ang": 0.09, "starts_on_the_coarser_mesh": [{"start": "one of the search's", "ended": "as the one given"}], "structure": {"cell_ang": [[5.435, 0.0, 0.0], [2.718, 4.707, 0.0], [-2.718, -1.569, 15.648]], "atoms_ang": ["Ir 1.359 0.785 1.118", "Ir 2.717 1.569 3.364", "Ir 4.077 2.354 5.592", "Ir 5.435 3.138 7.821", "Ir 6.794 3.923 10.011", "Ir 8.135 4.697 12.248", "Ir 2.700 3.149 1.164", "Ir 4.077 3.924 3.364", "Ir 5.435 4.707 5.591", "Ir 6.794 5.492 7.821", "Ir 8.152 6.277 10.048", "Ir 9.512 7.082 12.248", "Ir 10.871 7.845 14.530", "Ir 4.077 0.764 1.164", "Ir 5.436 1.569 3.364", "Ir 6.794 2.353 5.591", "Ir 8.154 3.138 7.821", "Ir 9.512 3.922 10.048", "Ir 10.889 4.697 12.248", "Ir 12.230 5.492 14.530", "Ir 5.454 3.149 1.164", "Ir 6.794 3.923 3.401", "Ir 8.154 4.707 5.591", "Ir 9.512 5.492 7.820", "Ir 10.872 6.277 10.048", "Ir 12.230 7.061 12.294", "Ir 13.589 7.845 14.530", "Sn 9.512 5.492 14.530"]}}, "guest_on_a_face_r2SCAN": {"face": "upper", "height_over_the_host's_outermost_atom_ang": 0.59, "neighbours_ang": "6 Ir at 2.781, 3 Ir at 3.160", "bader_charge_e": 0.9, "work_function_eV": {"upper_face": 4.76, "lower_face": 5.53}, "starts_on_the_coarser_mesh": [{"start": "one of the search's", "ended": "as the one given"}], "structure": {"cell_ang": [[5.435, 0.0, 0.0], [2.718, 4.707, 0.0], [0.0, 0.0, 25.8]], "atoms_ang": ["Ir 1.359 0.784 6.299", "Ir 2.720 1.569 8.462", "Ir 4.077 2.353 10.675", "Ir 5.436 3.138 12.907", "Ir 6.795 3.922 15.107", "Ir 8.160 4.710 17.344", "Ir 2.717 3.138 6.301", "Ir 4.077 3.921 8.462", "Ir 5.436 4.707 10.674", "Ir 6.795 5.491 12.907", "Ir 8.155 6.275 15.132", "Ir 9.513 7.053 17.344", "Ir 10.877 7.842 19.499", "Ir 4.077 0.783 6.301", "Ir 5.435 1.569 8.462", "Ir 6.795 2.353 10.674", "Ir 8.154 3.138 12.907", "Ir 9.513 3.923 15.132", "Ir 10.865 4.710 17.344", "Ir 12.230 5.498 19.499", "Ir 5.437 3.138 6.301", "Ir 6.795 3.922 8.469", "Ir 8.154 4.707 10.674", "Ir 9.513 5.491 12.907", "Ir 10.871 6.275 15.132", "Ir 12.230 7.060 17.368", "Ir 13.584 7.842 19.499", "Sn 9.513 5.491 20.091"]}}, "clean_slab_r2SCAN": {"work_function_eV": 5.52, "largest_move_from_the_crystal's_sites_ang": 0.06}, "rigid_opening_with_guests_r2SCAN": {"columns": ["opening_ang", "energy_J_per_m2", "traction_GPa"], "rows": ["0 | 0.0 | 0.38", "0.25 | 0.477 | 31.3", "0.45 | 1.166 | 35.7", "0.65 | 1.856 | 32.4", "0.9 | 2.579 | 25.3", "1.4 | 3.509 | 12.9", "2.2 | 4.104 | 3.7", "apart | 4.349 | –"]}, "rigid_opening_clean_r2SCAN": {"columns": ["opening_ang", "energy_J_per_m2", "traction_GPa"], "rows": ["0 | 0.0 | 0.13", "0.25 | 0.559 | 36.9", "0.45 | 1.374 | 42.5", "0.65 | 2.193 | 38.8", "0.9 | 3.059 | 30.3", "1.4 | 4.162 | 15.0", "2.2 | 4.844 | 4.21", "apart | 5.117 | –"]}, "run_times": ["r²SCAN relaxation of the crystal, in VASP (1 atoms): 229 s on 16 vCPUs (AMD EPYC).", "a search of cuts and their faces on the learned potential PET-MAD (7 atoms): 72 s on 16 vCPUs (Intel Xeon).", "r²SCAN relaxation of a slab, in VASP (7 atoms): 129 s on 16 vCPUs (AMD EPYC).", "r²SCAN trial of moments, in VASP (7 atoms): 237 s on 16 vCPUs (Intel Xeon).", "r²SCAN relaxation of a slab, from a shake, in VASP (7 atoms): 463 s on 16 vCPUs (Intel Xeon).", "a search of faces in a wider cell on the learned potential PET-MAD (28 atoms): 228 s on 16 vCPUs (AMD EPYC).", "r²SCAN relaxation of a slab, in VASP, 2 runs (28 atoms): 318 to 6,237 s each on 32 vCPUs (AMD EPYC).", "r²SCAN trial of moments, in VASP (28 atoms): 802 s on 32 vCPUs (AMD EPYC).", "r²SCAN relaxation of a slab, from a shake, in VASP (28 atoms): 2,228 s on 32 vCPUs (AMD EPYC).", "a search of a guest's sites on the learned potential PET-MAD (28 atoms): 72 s on 16 vCPUs (AMD EPYC).", "r²SCAN single point of the closed cell, in VASP, 3 runs (28 atoms): 291 to 1,305 s each on 32 vCPUs (AMD EPYC).", "r²SCAN single point of a slab, in VASP, 4 runs (28 atoms): 867 to 5,503 s each on 32 vCPUs (AMD EPYC, Intel Xeon).", "r²SCAN single point of a partly opened cut, in VASP, 12 runs (28 atoms): 610 to 2,278 s each on 32 vCPUs (AMD EPYC, Intel Xeon).", "PBEsol relaxation of the crystal, in VASP (1 atoms): 30 s on 16 vCPUs (AMD EPYC).", "PBEsol single point of the closed cell, in VASP, 2 runs (28 atoms): 295 to 1,150 s each on 32 vCPUs (AMD EPYC).", "PBEsol single point of a slab, in VASP, 4 runs (28 atoms): 320 to 8,765 s each on 32 vCPUs (AMD EPYC, Intel Xeon).", "PBEsol single point of a partly opened cut, in VASP, 2 runs (28 atoms): 283 to 1,599 s each on 32 vCPUs (AMD EPYC, Intel Xeon).", "RPBE relaxation of the crystal, in VASP (1 atoms): 33 s on 16 vCPUs (AMD EPYC).", "RPBE single point of the closed cell, in VASP, 2 runs (28 atoms): 279 to 1,299 s each on 32 vCPUs (AMD EPYC).", "RPBE single point of a slab, in VASP, 4 runs (28 atoms): 313 to 4,774 s each on 32 vCPUs (AMD EPYC, Intel Xeon).", "RPBE single point of a partly opened cut, in VASP, 2 runs (28 atoms): 412 to 1,672 s each on 32 vCPUs (AMD EPYC).", "r²SCAN+rVV10 single point of the closed cell, in VASP, 2 runs (28 atoms): 389 to 1,386 s each on 32 vCPUs (Intel Xeon).", "r²SCAN+rVV10 single point of a slab, in VASP, 4 runs (28 atoms): 949 to 7,606 s each on 32 vCPUs (AMD EPYC, Intel Xeon).", "r²SCAN+rVV10 single point of a partly opened cut, in VASP, 2 runs (28 atoms): 936 to 2,104 s each on 32 vCPUs (AMD EPYC, Intel Xeon).", "r²SCAN relaxation of the crystal with its guest, in VASP (28 atoms): 1,077 s on 32 vCPUs (AMD EPYC)."]}